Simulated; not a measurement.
{"formula": "Y3SbO3", "space_group": "C2/m", "property": "elastic stiffness", "method": {"name": "r²SCAN, from the stresses under strains of about 1% with the atoms relaxed, at 0 K", "program": "dft", "known_error": "In our tests of r²SCAN on semiconductors and insulators without moments, the bulk modulus was typically 6% from the measured one (167 crystals), and the shear modulus 4%, mostly too high (57)."}, "notes": ["The constants are the independent ones, in Voigt's notation, with x along a and y in the plane of a and b.", "The first three moduli are a polycrystal's, as Hill's means of Reuss's and Voigt's bounds, and they give the sound speeds and the Debye temperature. The hydrostatic bulk modulus is a single crystal's, in the limit of zero pressure. The minimum conductivity is Cahill's estimate of what vibrations alone would carry in the same solid fully disordered, at high temperature, and isn't the crystal's.", "An elastically stable crystal can still have unstable vibrations.", "The values leave out spin–orbit coupling."], "values": {"bulk_modulus_GPa": 107, "shear_modulus_GPa": 48.8, "young_modulus_GPa": 127, "poisson_ratio": 0.3, "elastically_stable": true, "elastic_constants_GPa": {"C11": 168, "C12": 79.2, "C13": 65.2, "C22": 203, "C23": 79.0, "C33": 155, "C44": 43.9, "C55": 51.7, "C66": 49.8, "C15": 6.6, "C25": 4.2, "C35": -7.4, "C46": 1.8}, "density_g_per_cm3": 5.59, "hydrostatic_bulk_modulus_GPa": 106, "bulk_modulus_bounds_GPa": [106, 108], "shear_modulus_bounds_GPa": [48.4, 49.2], "universal_anisotropy_index": 0.11, "bulk_over_shear_modulus": 2.19, "young_moduli_along_x_y_z_GPa": [126, 147, 113], "linear_compressibilities_along_x_y_z_per_TPa": [3.46, 2.04, 3.96], "longitudinal_sound_speed_km_per_s": 5.55, "transverse_sound_speed_km_per_s": 2.95, "mean_sound_speed_km_per_s": 3.3, "debye_temperature_K": 371, "minimum_lattice_thermal_conductivity_W_per_m_K": 0.91}, "structure": {"cell": {"a": 13.067, "b": 3.856, "c": 11.702, "beta": 118.43}, "sites": [["Y", "4i", 0.1204, 0, 0.4419], ["Y", "4i", 0.1285, 0, 0.9009], ["Y", "4i", 0.3431, 0, 0.793], ["Sb", "4i", 0.3813, 0, 0.3189], ["O", "4i", 0.0629, 0, 0.1924], ["O", "4i", 0.3108, 0, 0.5913], ["O", "4i", 0.3363, 0, 0.9851]], "relaxed_in": "r²SCAN", "starting_structure": "a guess, made by putting other elements into another crystal's structure, and relaxing or resizing it with learned potentials"}, "ground_state": {"method": "r²SCAN", "program": "dft", "energy_above_hull_meV_per_atom": 39, "magnetic_order": "none"}, "notes_on_the_results": {"notes": ["The remaining notes are on the crystal's structure and ground state.", "At its size, the gap in r²SCAN is typically 20 to 40% too narrow, by our tests, and can be under half the real one."]}, "run_times": {"this_property": ["r²SCAN relaxation in a fixed cell for the elastic constants, 9 runs (14 atoms, 225 k-points): from 19 s (3 steps) to 79 s (5 steps) on 16 vCPUs, summing to 5.2 min."]}}